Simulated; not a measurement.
{"series": "Ru clusters on Si(111), with one H on each top Si atom", "what_changes": "the number of atoms", "about": "These values are gathered from the members' own records, and the series may have further members that aren't given here. A pair of members is compared in the methods that have both. The methods disagree on it if two put it in opposite orders, each by more than any stated margin, and it's otherwise too close to tell if one is within that margin. Signs are counted likewise. A percentage is null where the mean size is within the margin. Agreement between methods doesn't show that they're right.", "quantities": [{"quantity": "energy per atom over the bulk metal, in eV", "methods_and_checks": ["Slab DFT in our DFT code, on the lowest flat and heaped clusters that a search with learned potentials and DFT found. Each semilocal method relaxed those, and any hybrid's or VASP's values are single points. A positive binding is a gain. One that breaks or much stretches a bond of the slab counts as reacted, and is used only where no other was found, or where most clusters react. A cluster is heaped if an atom sits on top of others, or stands over 1.2 Å above one and clearly further from the slab, so an upright one counts. Any other is called flat, and can be tilted, puckered or even three-dimensional. Either may be a saddle. This method missed our own marks against measurements. In r²SCAN+rVV10, dimers' binding on metals had a median error of 47% (0.09 eV; always guessing the measured median gives 34%), too strong in 6 of 14, with the right sign in 10 of 11 changes over 0.1 eV. Lone atoms' binding, nearly all on metals, had a median error of 26% (0.53 eV; always guessing the measured median gives 15%), too strong in 21 of 26, with the right sign in 48 of 62 changes over 0.1 eV. Whether the flat cluster of six is the lower gave the observed wetting in 50 of 59 pairs, and wrongly said 'wets' in 9 and 'does not wet' in 0, while guessing that metals alone are wetted gets 50. No nitride, silica or passivated face was among these. The search can miss a form's lowest cluster, and the slab, its mesh or a sheet's cell can be too small. A search of twice the effort from another seed, on 25 random pairs whose surface mostly stays intact, ended over 0.1 eV lower for 8 of 129 structures and as much higher for 1 (by at most 1.2 eV, or 11% of that one's binding against free atoms). It found 6 forms that the first hadn't, and missed 3. With a denser mesh (and a metal one layer thicker) or a wider sheet, the binding per atom of 12 clusters of four against free atoms moved by at most 0.09 eV (2%). Heaped less flat moved by at most 0.11 eV (10% of its mean size), but for one case whose new search missed the lowest heap, by 2.0 eV."], "members": [{"member": "2 atoms", "note": "The cluster that the energies use lies wholly beneath the slab's top layer, so they say nothing of how the metal binds to this surface or wets it. The surface reacts, and a lower structure may well have been missed.", "r²SCAN+rVV10": 1.49, "PBEsol": 1.09, "rev-vdW-DF2": 1.6}, {"member": "3 atoms", "note": "The cluster that the energies use lies wholly beneath the slab's top layer, so they say nothing of how the metal binds to this surface or wets it. The surface reacts, and a lower structure may well have been missed.", "r²SCAN+rVV10": 1.19, "PBEsol": 0.81, "rev-vdW-DF2": 1.3}], "agreement": {"margin": 0.04, "all methods": {"on_each_member's_sign": {"agree": 2, "disagree": 0}, "on_each_pair's_order": {"agree": 1, "disagree": 0}}, "PBEsol against r²SCAN+rVV10": {"on_each_member's_sign": {"agree": 2, "disagree": 0}, "on_each_pair's_order": {"agree": 1, "disagree": 0}, "mean_difference": -0.39, "mean_absolute_difference_as_percent_of_the_mean_size": 29.1, "mean_absolute_difference_in_changes_between_members_as_percent_of_their_mean_size": 6.7}, "rev-vdW-DF2 against r²SCAN+rVV10": {"on_each_member's_sign": {"agree": 2, "disagree": 0}, "on_each_pair's_order": {"agree": 1, "disagree": 0}, "mean_difference": 0.11, "mean_absolute_difference_as_percent_of_the_mean_size": 8.2, "mean_absolute_difference_in_changes_between_members_as_percent_of_their_mean_size": 0.0}}}]}